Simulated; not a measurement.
{"formula": "Ba4AgCuO6", "space_group": "Cmcm", "property": "orbital make-up of the electronic states", "method": {"name": "r²SCAN+U (U = 3 eV on Cu), with Löwdin's projections of the states", "program": "our DFT code", "known_error": "In our tests on eleven compounds of Cr to Ni, VASP's U, which acts on other orbitals than our DFT code's, gave the d states 1 to 9 points more of the valence edge, in one made the lowest empty state another band's, and moved the d states' centre up by up to 0.4 eV and the anion's p down by up to 0.6 in the five where those were compared, while another choice of orbitals often changes a share by 10 to 60% of itself."}, "notes": ["Our DFT code projects the states on free atoms' orbitals, made orthogonal by Löwdin's method, and our own script averages over energy, so counts and shares are approximate.", "A shell's centre is the mean energy of the middle 80% of its filled states, over all its element's atoms, and its marks are the means around their 10% and 90% points. Its count includes its share of the bonds, so a formally empty shell has one too.", "What a shell has below the lowest energy that is counted, as in the 2s bands of N, O and F, is left out, so its count can be short.", "Energies are from the valence-band top, and states are counted down to −12 eV, or −17 for Ba 5p. A shell may have gaps between its marks, so its centre is a mean and needn't be a level. Weight in a distant band can pull a mark far out, and the centre too.", "The U lowers the filled states of the shell that it acts on and raises the empty ones, so these figures depend on its size.", "The shares of the highest filled and the lowest empty state are means over any states that are degenerate with them. Those within 0.3 eV can differ, since a flatter band nearby can outweigh that state.", "The rest of the states lies in shells that aren't named, such as most elements' outer s, or in no orbital, as between the atoms. Most metals' empty p shells aren't projected on, so their neighbours' counts and shares take in part of that weight.", "The empty d shell of Ba is projected on for the shares, and not for the counts.", "The d shell of Ba is wide enough to take in part of the neighbours' states, so its weight in the filled states can be too high.", "These states are calculated without spin–orbit coupling, which would split Ba 5p.", "The remaining notes are on the crystal's structure and ground state.", "In our tests on oxides, the gap in r²SCAN with a U missed measured ones by 0.5 eV on average, and was about as often too wide as too narrow."], "values": {"filled_shells": {"Ag 4d": {"electrons_per_atom": 9.6, "centre_eV": -3.17, "lower_mark_eV": -4.1, "upper_mark_eV": -0.9}, "Ba 5p": {"electrons_per_atom": 5.9, "centre_eV": -11.13, "lower_mark_eV": -11.6, "upper_mark_eV": -10.2}, "Cu 3d": {"electrons_per_atom": 9.1, "centre_eV": -4.26, "lower_mark_eV": -5.1, "upper_mark_eV": -2.0}, "O 2p": {"electrons_per_atom": 5.3, "centre_eV": -1.74, "lower_mark_eV": -4.3, "upper_mark_eV": -0.6}}, "shares_within_0.3_eV_of_the_valence_band_top_percent": {"O 2p": 57, "Ag 4d": 22, "Ba 5d": 7, "Cu 3d": 1, "the rest": 12}, "shares_within_0.3_eV_of_the_conduction_band_bottom_percent": {"O 2p": 55, "Cu 3d": 30, "Ba 5d": 6, "Ag 4d": 2, "the rest": 7}, "shares_of_the_highest_filled_state_percent": {"O 2p": 56, "Ag 4d": 24, "Ba 5d": 6, "Cu 3d": 1, "the rest": 13}, "shares_of_the_lowest_empty_state_percent": {"O 2p": 50, "Cu 3d": 31, "Ba 5d": 11, "Ag 4d": 2, "the rest": 6}}, "structure": {"cell": {"a": 13.138, "b": 5.704, "c": 11.314}, "sites": [["Ag", "4c", 0, 0.4271, 0.25], ["Ba", "8e", 0.3529, 0, 0], ["Ba", "8g", 0.1434, 0.9413, 0.25], ["Cu", "4a", 0, 0, 0], ["O", "8e", 0.1452, 0, 0], ["O", "8f", 0, 0.252, 0.6021], ["O", "8g", 0.1598, 0.4192, 0.25]], "relaxed_in": "r²SCAN+U (U = 3 eV on Cu)", "starting_structure": "a guess, made by putting other elements into another crystal's structure, and relaxing or resizing it with learned potentials"}, "ground_state": {"method": "r²SCAN+U", "program": "our DFT code", "energy_above_hull_meV_per_atom": 0, "magnetic_order": "none"}, "notes_on_the_results": {"notes": ["The highest energy at which Ba 5p holds most of the states is −10.67 eV, and the next band begins 5.40 eV above that."]}, "run_times": {"this_property": ["Our DFT code, r²SCAN+U single point with density of states, 2 runs (24 atoms, 75 k-points, 605-point k-mesh for the density of states): 62 to 66 s each on 16 vCPUs (AMD EPYC).", "Of these, the runs added for the analysis of the shells (methods run: r²SCAN+U) used 18 vCPU-minutes.", "Of these, the runs added for the analysis of the band edges (methods run: r²SCAN+U) used 17 vCPU-minutes.", "A calculation may also rest on runs that weren't added for it."]}}